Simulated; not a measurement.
{"formula": "Ba2Rh3O9", "space_group": "I23", "property": "Bader charges", "method": {"name": "r²SCAN, with Bader's analysis of the density", "program": "our DFT code", "known_error": "In our tests on over 100 crystals, our DFT code's and VASP's mean charges of an element differed by 0.01 e in the median, and by about 0.3 e at most, in perchlorates, where our DFT code's match a calculation with all the electrons."}, "notes": ["Sites are numbered by element in the order of the structure's list, and are given only where an element's atoms differ by 0.05 e or more.", "A Bader charge is not an oxidation state: in a salt it's usually smaller, and in an alloy it also counts how the atoms share the space.", "Our own script averages the atoms' charges, and gives any maximum of the density on a bond between two like atoms of a non-metal or metalloid to those atoms.", "Electrons between the atoms, as in an electride, count as an atom's unless the density has a maximum there.", "The remaining notes are on the crystal's structure and ground state.", "Without a U, r²SCAN can turn an insulating oxide or halide with moments into a metal.", "r²SCAN can give a metal moments that are too large, or that the real one lacks, and can choose the wrong order."], "caution": "The crystal's structure or ground state is in some doubt; see the notes after the results.", "values": {"mean_charges_e": {"Ba": 1.65, "Rh": 1.74, "O": -0.95}, "charges_of_unlike_sites_e": {"O1": -0.9, "O2": -0.97}, "mean_basin_volumes_Å3": {"Ba": 24.8, "Rh": 10.4, "O": 13.1}}, "structure": {"cell": {"a": 9.4}, "sites": [["Ba", "8c", 0.188, 0.188, 0.188], ["Rh", "12e", 0.342, 0.5, 0], ["O", "12d", 0.3643, 0, 0], ["O", "24f", 0.0219, 0.3401, 0.7099]], "relaxed_in": "r²SCAN", "starting_structure": "a guess, made by putting other elements into another crystal's structure, and relaxing or resizing it with learned potentials"}, "ground_state": {"method": "r²SCAN", "program": "our DFT code", "energy_above_hull_meV_per_atom": 10, "magnetic_order": "ferromagnetic", "kind_of_order_is_decided_in_this_method": false}, "notes_on_the_results": {"notes": ["The basins leave out 4% of the cell, where the density is under 0.001 electrons per bohr³.", "The remaining notes are on the crystal's structure and ground state.", "The magnetic order is undecided, since the lowest states are too close to rank with confidence.", "The ground state leaves out spin–orbit coupling, which is strong on Rh, and can change or remove the moments, and with them the order and any gap."]}, "run_times": {"this_property": ["Our DFT code, r²SCAN single point with Bader charges (28 atoms, 6×6×6 k-mesh, spin-polarised): 63 s on 16 vCPUs (AMD EPYC)."]}}